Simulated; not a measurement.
{"formula": "Y2Mn3Al", "space_group": "R-3m", "property": "magnetic ground state among collinear orders", "method": {"name": "r²SCAN", "program": "dft", "known_error": "On metals of V to Ni other than oxides and halides in our tests, it told rightly whether a magnet has a net moment or is an antiferromagnet in 82 of 96, made strong magnets' net moments 14% too large on average, and gave moments to 13 of 22 that have no magnetic order. Its competing phases and elements may have used any of our builds. Put on one zero, their energies agreed within 0.13 meV per atom in nine of ten, but about one magnetic run in fifty ended in another state."}, "notes": ["The moments are spins alone, and a site's is that within a sphere whose radius is about 0.4 of its atom's shortest bond.", "Plain r²SCAN's moments in the antiferromagnetic metals that we tested were about right where the measured ones are large, but 1 to 2 μB too high where those are about 2 μB or less. Plain r²SCAN also gives moments, small or large, to many metals that have no magnetic order.", "r²SCAN's large moments on Mn made several metals' volumes over 5% too large in our tests."], "caution": "Some of these results are doubtful; see the notes after them.", "values": {"magnetic_order": "antiferromagnetic", "kind_of_order_is_decided_in_this_method": true, "net_moment_μB_per_formula_unit": 0.0, "site_moments_μB": {"Y": [0.18, -0.18], "Mn": [3.91, -3.91, 3.88, -3.88]}, "list_of_orders": [{"order": "the ground state's order (spins opposed in 2/3 of the Mn–Mn pairs at 2.78 Å, 1/3 at 4.81 Å and 2/3 at 4.84 Å)", "energy_meV_per_magnetic_atom": -143}, {"order": "spins opposed in 2/3 of the Mn–Mn pairs at 2.78 Å, 2/3 at 4.81 Å and 2/3 at 4.84 Å", "energy_meV_per_magnetic_atom": -127}, {"order": "spins opposed in 2/3 of the Mn–Mn pairs at 2.78 Å, 1/3 at 4.81 Å and 1/3 at 4.84 Å", "energy_meV_per_magnetic_atom": -115}, {"order": "spins opposed in 2/3 of the Mn–Mn pairs at 2.78 Å, 2/3 at 4.81 Å and 1/3 at 4.84 Å", "energy_meV_per_magnetic_atom": -90}, {"order": "parallel spins", "energy_meV_per_magnetic_atom": 0}]}, "structure": {"cell": {"a": 5.552, "c": 13.705}, "sites": [["Y", "6c", 0, 0, 0.3756], ["Mn", "9d", 0.5, 0, 0.5], ["Al", "3a", 0, 0, 0]], "relaxed_in": "r²SCAN", "starting_structure": "a guess, made by putting other elements into a known structure and scaling its cell"}, "ground_state": {"method": "r²SCAN", "program": "dft", "energy_above_hull_meV_per_atom": 5}, "notes_on_the_results": {"notes": ["By their coarse meshes of k-points, the list's energies can be several meV off.", "Spins are opposed in 2/3 of the Mn–Mn pairs at 2.78 Å.", "This is the lowest state found from 15 collinear starts. The list's distances and energies, per Mn, are from rougher runs with fewer k-points, on one structure close to the final one. With the two compared states relaxed and with the full k-points, this state lies 138 meV per Mn below parallel spins. The list leaves out further states, from −31 up.", "By our own fit to the orders' energies, the Mn–Mn pairs at 2.78 Å favour opposed spins, yet this order has 1/3 of them parallel. So a non-collinear order, which this search leaves out, is likely to be lower.", "In its magnetic order, a distortion strains the crystal by up to 0.9% and shifts atoms by up to 0.09 Å, which is averaged out in the structure that is given."]}}